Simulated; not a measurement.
{"material": "P-3m1 Sc₂C(0001) on P4/nmm BaZrN₂(001)", "family": "metals on semiconductors and insulators", "design": {"substrate": "BaZrN2", "film": "Sc2C", "fit": 1}, "method": "One abrupt interface between two stoichiometric slabs in vacuum, at 0 K, with the film strained to the substrate. Indices are on the axes of each space group's standard setting. Each crystal was relaxed beforehand in r²SCAN+rVV10 in VASP. The learned potential PET-MAD ranked its faces and endings, and with D3 chose the arrangement, and but for magnetic metals and some other magnets set the film's thinning and inner displacements and each slab's far face, which DFT holds as they are. r²SCAN+rVV10 in our DFT code (PAW, 480 eV, dipole correction) relaxed up to 6 Å on each side of the interface, and the same atoms of each slab alone, for up to three pairs of endings. The values are those of the pair with the highest work of separation less the cost of its two cuts, which is the potential's less what the bare slabs gain in DFT. Band edges are those of the unstrained bulk crystals in HSE06, plus any spin–orbit shift from r²SCAN in VASP, lined up by the atoms' potentials in each slab's middle, and followed to the interface along any field there.", "check_against_measurements": {"summary": "The barriers were compared with published measurements on 249 pairs, whatever face was measured and with a pair's two barriers related by its measured gap, and were 0.45 eV off for electrons and 0.53 for holes (root mean square), with the largest misses on wide gaps. Their differences between two substrates under one metal beat predicting none, though for electrons only narrowly without the gaps of over 5 eV, but those between two metals on one substrate didn't: they were 0.44 eV off against 0.38, though 70% of those measured at 0.2 eV or more had the right sign. The works were compared with those of 62 pairs, mostly from liquid drops on ceramics or glass and then raised by 28% (the median by which the solid metals' calculated surface energies exceed their liquids' measured surface tensions), and were 0.76 J/m² too high on average, most of all on nitrides, SiC and diamond, and their differences were worse than predicting none (1.04 against 0.54 J/m²). The dipole is unchecked. Where two metals' barriers were calculated to differ by 0.65 eV or more, the measured difference was typically a third of that, so a ranking of metals is the calculation's, and may not hold in real contacts. The 25 electron barriers that were calculated at 0.6 eV or less, with 1.5 eV or more for holes, were 0.5 eV too low on average. About a fifth of the library was added after this comparison: most of its magnets, ordered alloys and semimetals, every crystal of over 24 atoms, and those with Pr, Nd or a noble gas. Eleven electron barriers with those metals, seven of them Cr's, were then 0.77 eV off, or 0.43 without Cr on BN, which was 2.2 eV too low. Three more were stopped unfinished.", "properties": {"electron barrier": {"bar": "missed, with an error in a change of substrate of 0.63 eV, against a bar of 0.40 and 1.31 for predicting no change", "least_change_taken_as_resolved": "0.65 eV"}, "hole barrier": {"bar": "missed, with an error in a change of substrate of 0.80 eV, against a bar of 0.40 and 1.71 for predicting no change", "least_change_taken_as_resolved": "0.8 eV"}}, "failed": {"a barrier's change between two metals on one substrate": "an error of 0.44 eV, against a bar of 0.40 and 0.38 for predicting no change", "work of separation": "an error in a change of 1.04 J/m², against a bar of 0.45 and 0.54 for predicting no change"}}, "known_limit": "Against measurements of liquid metals on crystals with a gap, this method's works of separation did worse than predicting no change. They are those of ideal, clean faces, and can be many times the measured ones, above all on diamond, SiC and nitrides.", "warnings": ["Nothing tests how far the two crystals would react in time, or whether this interface could be grown. Other faces, endings or oxygen contents can give very different values."], "caution": "Some of these results are doubtful; see the notes after them.", "substrate": {"formula": "BaZrN2", "space_group": "P4/nmm", "lattice_lengths_A": [4.163, 4.163, 8.362], "face": "(001)", "cells_in_the_ending": 1, "outer_planes_before_relaxing": "BaN, Zr at 2.2 Å, N₂ at 2.9 Å", "on_the_relaxed_bare_face": "each element's outermost atom lies at a depth of 0.0 Å for Ba, 0.3 Å for N and 2.2 Å for Zr", "hse06_gap_eV": 1.98, "r2scan_rvv10_gap_without_spin_orbit_coupling_eV": 1.43, "spin_orbit_coupling_included": true, "bare_ionisation_energy_eV": 2.72, "bare_electron_affinity_eV": 0.74}, "film": {"formula": "Sc2C", "space_group": "P-3m1", "lattice_lengths_A": [3.322, 3.322, 5.645], "face": "(0001)", "cells_in_the_ending": 1, "outer_planes_before_relaxing": "Sc, C at 1.2 Å, Sc at 2.5 Å", "on_the_relaxed_bare_face": "each element's outermost atom lies at a depth of 0.0 Å for Sc and 1.1 Å for C", "note": "The lattice lengths are the unstrained crystal's, and the bare levels the strained film's.", "bare_work_function_eV": 4.22}, "fit": "9 cells of Sc₂C(0001) on 5 of BaZrN₂(001), with [1-100] along [110], in 86.6 Å² and 201 atoms; the film is strained by +2.3% and −1.6% in the plane and +0.2% along its normal", "values": {"electron_barrier_eV": 1.68, "hole_barrier_eV": 0.3, "work_of_separation_J_per_m2": 0.42, "shortest_distance_across_A": 4.33, "interface_dipole_eV": 1.8}, "standard_errors": {"electron_barrier_eV": 0.2, "hole_barrier_eV": 0.2, "interface_dipole_eV": 0.2}, "definitions": {"electron_barrier_eV": "The substrate's conduction edge less the Fermi level.", "hole_barrier_eV": "The Fermi level less the substrate's valence edge.", "work_of_separation_J_per_m2": "The energy to part the interface into two relaxed slabs, with the film still strained.", "shortest_distance_across_A": "The shortest distance between an atom of the substrate and one of the film.", "interface_dipole_eV": "How far joining raises the film's levels against the substrate's, from where a common vacuum level puts them.", "standard_errors": "Rough allowances for tied endings, a field in a slab, charge in r²SCAN's bands or a semimetal's gap on the k-mesh. They aren't statistical, and leave out the method's own error."}, "search": ["the learned potential PET-MAD, with D3's dispersion, relaxed 32 placings, and has a work of separation of 0.69 J/m² for this one", "BaZrN₂ ends, before relaxing and in one cell of its face, in BaN, Zr at 2.2 Å, N₂ at 2.9 Å", "Sc₂C ends, before relaxing and in one cell of its face, in Sc, C at 1.2 Å, Sc at 2.5 Å"], "other_endings": [], "bonding": "shortest distance across 4.33 Å (Sc–Ba, the film's atom first); contacts within 1.17 times their covalent radii and 0.7 Å of both atoms' shortest: Sc–Ba 8.1 per nm² at 4.33–4.48 Å", "structure": {"cell_A": [[4.163, 4.163, 0.0], [-12.488, 8.325, 0.0], [0.0, 0.0, 53.76]], "symbols": "Ba N Zr N N Zr N Ba Ba N Zr N N Zr N Ba Ba N Zr N N Zr N Ba Ba N Zr N N Zr N Ba Ba N Zr N N Zr N Ba Ba N Zr N N Zr N Ba Ba N Zr N N Zr N Ba Ba N Zr N N Zr N Ba Ba N Zr N N Zr N Ba Ba N Zr N N Zr N Ba Ba N Zr N N Zr N Ba Ba N Zr N N Zr N Ba Ba N Zr N N Zr N Ba Ba N Zr N N Zr N Ba Ba N Zr N N Zr N Ba Sc C Sc Sc C Sc Sc C Sc Sc C Sc Sc C Sc Sc C Sc Sc C Sc Sc C Sc Sc C Sc Sc C Sc Sc C Sc Sc C Sc Sc C Sc Sc C Sc Sc C Sc Sc C Sc Sc C Sc Sc C Sc Sc C Sc Sc C Sc Sc C Sc Sc C Sc Sc C Sc Sc C Sc Sc C Sc Sc C Sc Sc C Sc", "substrate_atoms": 120, "positions_from_the_learned_potential_A": [[-8.32, 10.4, 6.74], [-6.25, 8.32, 7.09], [-6.24, 8.32, 9.07], [-8.32, 8.32, 9.8], [-6.24, 10.4, 9.8], [-8.33, 10.41, 10.52], [-8.33, 10.41, 12.51], [-6.24, 8.33, 12.7], [-8.33, 10.41, 15.24], [-6.24, 8.33, 15.42], [-6.24, 8.33, 17.42], [-8.33, 8.33, 18.15], [-6.24, 10.41, 18.15], [-8.33, 10.41, 18.88], [-8.33, 10.41, 20.88], [-6.24, 8.33, 21.06], [-8.33, 10.41, 23.6], [-6.24, 8.33, 23.79], [-6.24, 8.32, 25.79], [-8.32, 8.33, 26.47], [-6.24, 10.41, 26.47], [-8.32, 10.41, 27.23], [-8.31, 10.45, 29.17], [-6.29, 8.26, 29.71], [-4.16, 6.24, 6.74], [-2.09, 4.16, 7.09], [-2.08, 4.16, 9.07], [-4.16, 4.16, 9.8], [-2.08, 6.24, 9.8], [-4.16, 6.24, 10.52], [-4.16, 6.24, 12.51], [-2.08, 4.16, 12.7], [-4.16, 6.24, 15.24], [-2.08, 4.16, 15.42], [-2.08, 4.16, 17.42], [-4.16, 4.16, 18.15], [-2.08, 6.24, 18.15], [-4.16, 6.24, 18.88], [-4.16, 6.24, 20.88], [-2.08, 4.16, 21.06], [-4.16, 6.24, 23.6], [-2.08, 4.16, 23.79], [-2.08, 4.17, 25.79], [-4.16, 4.16, 26.47], [-2.08, 6.25, 26.49], [-4.17, 6.24, 27.24], [-4.15, 6.28, 29.19], [-2.1, 4.06, 29.71], [-8.32, 6.24, 6.74], [-2.09, 8.32, 7.09], [-2.08, 8.32, 9.07], [-4.16, 8.32, 9.8], [-6.24, 6.24, 9.8], [-8.33, 6.24, 10.52], [-8.33, 6.24, 12.51], [-2.08, 8.33, 12.7], [-8.33, 6.24, 15.24], [-2.08, 8.33, 15.42], [-2.08, 8.33, 17.42], [-4.16, 8.33, 18.15], [-6.24, 6.24, 18.15], [-8.33, 6.24, 18.88], [-8.33, 6.24, 20.88], [-2.08, 8.33, 21.06], [-8.33, 6.24, 23.6], [-2.08, 8.33, 23.79], [-2.08, 8.33, 25.79], [-4.16, 8.32, 26.48], [-6.25, 6.24, 26.48], [-8.33, 6.25, 27.23], [-8.32, 6.29, 29.18], [-2.12, 8.25, 29.68], [0.01, 2.08, 6.74], [-10.41, 8.32, 7.09], [-10.41, 8.32, 9.07], [-8.32, 12.48, 9.8], [-10.41, 10.4, 9.8], [-0.0, 2.08, 10.52], [0.0, 2.08, 12.51], [-10.41, 8.33, 12.7], [0.0, 2.08, 15.24], [-10.41, 8.33, 15.42], [-10.41, 8.33, 17.42], [0.0, 0.0, 18.15], [-10.41, 10.41, 18.15], [0.0, 2.08, 18.88], [0.0, 2.08, 20.88], [-10.41, 8.33, 21.06], [0.0, 2.08, 23.6], [-10.41, 8.33, 23.79], [-10.4, 8.33, 25.78], [-12.48, 8.33, 26.47], [-10.4, 10.41, 26.47], [0.0, 2.09, 27.22], [0.02, 2.11, 29.17], [-10.44, 8.28, 29.69], [0.01, 6.24, 6.74], [2.08, 4.16, 7.09], [2.08, 4.16, 9.07], [0.0, 4.16, 9.8], [-2.08, 2.08, 9.8], [-0.0, 6.24, 10.52], [-0.0, 6.24, 12.51], [2.08, 4.16, 12.7], [-0.0, 6.24, 15.24], [2.08, 4.16, 15.42], [2.08, 4.16, 17.42], [0.0, 4.16, 18.15], [-2.08, 2.08, 18.15], [-0.0, 6.24, 18.88], [-0.0, 6.24, 20.88], [2.08, 4.16, 21.06], [-0.0, 6.24, 23.6], [2.08, 4.16, 23.79], [2.08, 4.17, 25.78], [0.0, 4.16, 26.46], [-2.08, 2.09, 26.47], [0.0, 6.24, 27.23], [0.04, 6.28, 29.18], [2.08, 4.09, 29.7], [-4.06, 3.52, 47.02], [0.57, 5.83, 45.86], [-2.21, 3.06, 44.59], [-4.13, 3.5, 41.57], [0.5, 5.82, 40.34], [-2.28, 3.04, 39.11], [0.45, 6.16, 36.15], [0.91, 4.31, 34.88], [-1.87, 1.55, 33.7], [-6.37, 5.83, 47.02], [-5.91, 3.98, 45.86], [-4.52, 5.37, 44.59], [-6.44, 5.81, 41.57], [-1.81, 8.13, 40.34], [-4.59, 5.36, 39.11], [-6.02, 4.32, 36.16], [-1.4, 6.63, 34.9], [-4.18, 3.86, 33.72], [-3.13, 6.75, 47.02], [-2.67, 4.9, 45.86], [-1.28, 6.3, 44.59], [-3.2, 6.74, 41.57], [-2.74, 4.89, 40.34], [-1.35, 6.28, 39.11], [-2.79, 5.24, 36.16], [-2.33, 3.39, 34.9], [-0.95, 4.78, 33.72], [-8.68, 8.14, 47.02], [-8.22, 6.29, 45.86], [-6.83, 7.68, 44.59], [-8.75, 8.13, 41.57], [-8.29, 6.28, 40.34], [-6.9, 7.67, 39.11], [-8.34, 6.63, 36.15], [-3.71, 8.94, 34.9], [-6.48, 6.16, 33.72], [-5.45, 9.07, 47.02], [-4.99, 7.21, 45.86], [-3.59, 8.61, 44.59], [-5.52, 9.05, 41.57], [-5.05, 7.2, 40.34], [-3.66, 8.59, 39.11], [-5.1, 7.55, 36.16], [-4.63, 5.7, 34.9], [-3.24, 7.1, 33.73], [1.49, 2.13, 47.02], [-10.54, 8.6, 45.86], [-9.14, 10.0, 44.59], [1.42, 2.11, 41.57], [-10.6, 8.59, 40.34], [-9.21, 9.98, 39.11], [-10.65, 8.94, 36.14], [-10.19, 7.09, 34.87], [-8.79, 8.47, 33.7], [-7.76, 11.38, 47.02], [-7.3, 9.53, 45.86], [-10.07, 6.76, 44.59], [-7.83, 11.36, 41.57], [-7.36, 9.52, 40.34], [-5.98, 10.91, 39.11], [-7.42, 9.87, 36.14], [-6.95, 8.01, 34.9], [-5.57, 9.39, 33.72], [-0.82, 4.44, 47.02], [-0.36, 2.59, 45.86], [1.03, 3.98, 44.59], [-0.89, 4.43, 41.57], [-0.43, 2.58, 40.34], [0.96, 3.97, 39.11], [-0.47, 2.92, 36.14], [-0.01, 1.08, 34.88], [1.38, 2.45, 33.69], [-1.75, 1.2, 47.02], [2.88, 3.51, 45.86], [0.11, 0.75, 44.59], [2.35, 5.35, 41.57], [2.81, 3.5, 40.34], [0.04, 0.73, 39.11], [2.76, 3.85, 36.14], [-9.26, 10.33, 34.87], [-7.89, 11.72, 33.69]], "relaxed_positions_A": [[-8.32, 10.4, 6.74], [-6.25, 8.32, 7.09], [-6.24, 8.32, 9.07], [-8.32, 8.32, 9.8], [-6.24, 10.4, 9.8], [-8.33, 10.41, 10.52], [-8.33, 10.41, 12.51], [-6.24, 8.33, 12.7], [-8.33, 10.41, 15.24], [-6.24, 8.33, 15.42], [-6.24, 8.33, 17.42], [-8.33, 8.33, 18.15], [-6.24, 10.41, 18.15], [-8.33, 10.41, 18.88], [-8.33, 10.41, 20.88], [-6.24, 8.33, 21.06], [-8.33, 10.41, 23.6], [-6.24, 8.33, 23.79], [-6.24, 8.32, 25.78], [-8.33, 8.32, 26.49], [-6.24, 10.41, 26.49], [-8.33, 10.4, 27.24], [-8.32, 10.43, 29.21], [-6.28, 8.27, 29.62], [-4.16, 6.24, 6.74], [-2.09, 4.16, 7.09], [-2.08, 4.16, 9.07], [-4.16, 4.16, 9.8], [-2.08, 6.24, 9.8], [-4.16, 6.24, 10.52], [-4.16, 6.24, 12.51], [-2.08, 4.16, 12.7], [-4.16, 6.24, 15.24], [-2.08, 4.16, 15.42], [-2.08, 4.16, 17.42], [-4.16, 4.16, 18.15], [-2.08, 6.24, 18.15], [-4.16, 6.24, 18.88], [-4.16, 6.24, 20.88], [-2.08, 4.16, 21.06], [-4.16, 6.24, 23.6], [-2.08, 4.16, 23.79], [-2.08, 4.16, 25.78], [-4.16, 4.16, 26.49], [-2.08, 6.25, 26.5], [-4.16, 6.24, 27.25], [-4.16, 6.27, 29.22], [-2.1, 4.09, 29.62], [-8.32, 6.24, 6.74], [-2.09, 8.32, 7.09], [-2.08, 8.32, 9.07], [-4.16, 8.32, 9.8], [-6.24, 6.24, 9.8], [-8.33, 6.24, 10.52], [-8.33, 6.24, 12.51], [-2.08, 8.33, 12.7], [-8.33, 6.24, 15.24], [-2.08, 8.33, 15.42], [-2.08, 8.33, 17.42], [-4.16, 8.33, 18.15], [-6.24, 6.24, 18.15], [-8.33, 6.24, 18.88], [-8.33, 6.24, 20.88], [-2.08, 8.33, 21.06], [-8.33, 6.24, 23.6], [-2.08, 8.33, 23.79], [-2.08, 8.32, 25.78], [-4.16, 8.32, 26.5], [-6.25, 6.24, 26.49], [-8.33, 6.24, 27.25], [-8.32, 6.28, 29.22], [-2.11, 8.27, 29.62], [0.01, 2.08, 6.74], [-10.41, 8.32, 7.09], [-10.41, 8.32, 9.07], [-8.32, 12.48, 9.8], [-10.41, 10.4, 9.8], [0.0, 2.08, 10.52], [0.0, 2.08, 12.51], [-10.41, 8.33, 12.7], [0.0, 2.08, 15.24], [-10.41, 8.33, 15.42], [-10.41, 8.33, 17.42], [0.0, 0.0, 18.15], [-10.41, 10.41, 18.15], [0.0, 2.08, 18.88], [0.0, 2.08, 20.88], [-10.41, 8.33, 21.06], [0.0, 2.08, 23.6], [-10.41, 8.33, 23.79], [-10.41, 8.32, 25.78], [-12.49, 8.32, 26.49], [-10.41, 10.41, 26.49], [-0.0, 2.08, 27.24], [0.0, 2.1, 29.21], [-10.43, 8.29, 29.62], [0.01, 6.24, 6.74], [2.08, 4.16, 7.09], [2.08, 4.16, 9.07], [0.0, 4.16, 9.8], [-2.08, 2.08, 9.8], [0.0, 6.24, 10.52], [0.0, 6.24, 12.51], [2.08, 4.16, 12.7], [0.0, 6.24, 15.24], [2.08, 4.16, 15.42], [2.08, 4.16, 17.42], [0.0, 4.16, 18.15], [-2.08, 2.08, 18.15], [0.0, 6.24, 18.88], [0.0, 6.24, 20.88], [2.08, 4.16, 21.06], [0.0, 6.24, 23.6], [2.08, 4.16, 23.79], [2.08, 4.16, 25.78], [-0.0, 4.16, 26.49], [-2.08, 2.08, 26.49], [0.0, 6.24, 27.25], [0.02, 6.27, 29.22], [2.08, 4.11, 29.62], [-4.22, 3.72, 47.06], [0.4, 6.03, 45.9], [-2.37, 3.26, 44.63], [-4.29, 3.7, 41.62], [0.34, 6.02, 40.39], [-2.44, 3.25, 39.15], [0.42, 6.15, 36.17], [0.89, 4.3, 34.86], [-1.89, 1.52, 33.73], [-6.53, 6.03, 47.06], [-6.07, 4.18, 45.9], [-4.68, 5.57, 44.63], [-6.6, 6.02, 41.62], [-1.98, 8.33, 40.39], [-4.75, 5.56, 39.15], [-6.05, 4.3, 36.17], [-1.43, 6.62, 34.86], [-4.21, 3.84, 33.73], [-3.3, 6.96, 47.06], [-2.84, 5.1, 45.9], [-1.44, 6.5, 44.63], [-3.37, 6.94, 41.62], [-2.9, 5.09, 40.39], [-1.51, 6.48, 39.15], [-2.81, 5.22, 36.17], [-2.36, 3.37, 34.87], [-0.97, 4.76, 33.75], [-8.85, 8.34, 47.06], [-8.39, 6.49, 45.9], [-6.99, 7.89, 44.63], [-8.92, 8.33, 41.62], [-8.45, 6.48, 40.39], [-7.06, 7.87, 39.15], [-8.37, 6.61, 36.16], [-3.74, 8.93, 34.86], [-6.51, 6.14, 33.73], [-5.61, 9.27, 47.06], [-5.15, 7.42, 45.9], [-3.76, 8.81, 44.63], [-5.68, 9.25, 41.62], [-5.21, 7.41, 40.39], [-3.83, 8.8, 39.15], [-5.13, 7.54, 36.17], [-4.66, 5.69, 34.85], [-3.28, 7.08, 33.73], [1.33, 2.33, 47.06], [-10.7, 8.8, 45.9], [-9.31, 10.2, 44.63], [1.26, 2.32, 41.62], [-10.76, 8.79, 40.39], [-9.38, 10.18, 39.15], [-10.68, 8.92, 36.16], [-10.22, 7.08, 34.86], [-8.83, 8.46, 33.73], [-7.92, 11.58, 47.06], [-7.46, 9.73, 45.9], [-10.23, 6.96, 44.63], [-7.99, 11.57, 41.62], [-7.53, 9.72, 40.39], [-6.14, 11.11, 39.15], [-7.44, 9.85, 36.16], [-6.98, 8.0, 34.87], [-5.59, 9.38, 33.75], [-0.98, 4.64, 47.06], [-0.52, 2.79, 45.9], [0.87, 4.19, 44.63], [-1.05, 4.63, 41.62], [-0.59, 2.78, 40.39], [0.8, 4.17, 39.15], [-0.5, 2.91, 36.16], [-0.03, 1.07, 34.85], [1.35, 2.44, 33.72], [-1.91, 1.41, 47.06], [2.72, 3.72, 45.9], [-0.06, 0.95, 44.63], [2.18, 5.55, 41.62], [2.65, 3.71, 40.39], [-0.13, 0.93, 39.15], [2.74, 3.84, 36.16], [-9.28, 10.32, 34.85], [-7.91, 11.7, 33.72]], "largest_force_eV_per_A": 0.097}, "notes_on_the_results": {"warnings": ["The Fermi level has reached r²SCAN's own valence band, whose carriers hold it back, so the barriers are less sure. The edges are read just behind the relaxed atoms.", "The joined cell has rearranged, moving an atom of Sc in Sc₂C by 1.8 Å, and another search could end elsewhere.", "Alone, the slab of Sc₂C has rearranged, moving an atom of Sc by 1.9 Å, much as in the joined cell. Its bare levels are that slab's, and the work is measured against it.", "Relaxation hadn't settled in the joined cell (0.10 eV/Å)."]}, "run_times": ["structure search with the learned potential PET-MAD and D3 (201 atoms): 275 s on 16 vCPUs (AMD EPYC).", "r²SCAN+rVV10 potentials and edges of a bulk crystal in our DFT code (8 atoms): 4 s on 16 vCPUs (AMD EPYC).", "HSE06 band edges of a bulk crystal in our DFT code (8 atoms): 23 s on 16 vCPUs (AMD EPYC).", "r²SCAN+rVV10 relaxation of a slab in our DFT code, 4 runs (81 to 201 atoms): 898 to 10,823 s each on 16 vCPUs (AMD EPYC, Intel Xeon).", "r²SCAN+rVV10 single point of a slab in our DFT code (201 atoms): 1,253 s on 60 vCPUs (Intel Xeon).", "r²SCAN+rVV10 relaxation of a slab in our DFT code (120 atoms): 320 s on 16 vCPUs (Intel Xeon).", "r²SCAN+rVV10 single point of a slab in our DFT code (120 atoms): 126 s on 16 vCPUs (Intel Xeon).", "r²SCAN+rVV10 single point of a slab in our DFT code (81 atoms): 293 s on 16 vCPUs (Intel Xeon)."]}